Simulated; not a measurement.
{"formula": "Sr3B2Se6", "space_group": "C2/c", "property": "lattice thermal conductivity", "of": {"temperature_K": 300}, "method": {"name": "the phonons' Boltzmann equation with three-phonon, four-phonon and isotope scattering, and wave-like tunnelling between branches, on forces from r²SCAN+rVV10", "program": "The DFT code, phono3py 4.13 and FourPhonon 1.3, with our own scripts for the force constants", "known_error": "In our test of r²SCAN near 300 K on 44 crystals that are bonded in three dimensions, it lay typically 13% above single crystals' measured values and 50% above polycrystals', and one in ten was off by a factor of 2."}, "notes": ["The crystal is taken as perfectly ordered, and any mixing of its elements on one kind of site, as in a solid solution, would usually lower the conductivity, and greatly if their masses differ widely.", "The conductivity is a mean over directions, for the perfect lattice as it is at 0 K, whether or not that survives to this temperature.", "The force constants were fitted to the forces in 70 randomly displaced supercells, with Born charges found by perturbation theory with r²SCAN.", "The strongest bonds set the cubic forces' share, which says little of a loosely held atom.", "The carriers' medians are weighted by the heat that each mode carries, and that of the free path needn't be the product of the other two. These medians follow whichever modes still carry the heat, so more scattering can raise them.", "Branches are counted from the lowest at each wavevector.", "The phonons' mesh has 270 wavevectors, and a listed mode's share of the heat is that of all its equivalent wavevectors together. The modes nearest Γ also stand for the longer waves that the mesh misses, so their shares, and those of the lowest frequencies, depend on the mesh.", "Tunnelling between branches is in the conductivity, and is left out of the shares of the heat and of the medians.", "An element's sites are numbered in the order in which the structure lists them.", "Wavevectors q are in the reciprocal axes of the conventional cell.", "The remaining notes are on the crystal's structure and ground state.", "The gap in r²SCAN+rVV10 is typically 20 to 30% too narrow, by our tests."], "values": {"conductivity_W_per_m_K": 1.2, "conductivity_by_axis_W_per_m_K": {"a": 1.4, "b": 1.2, "c": 1.0}, "principal_conductivities_W_per_m_K": [1.0, 1.2, 1.4], "isotopically_pure_conductivity_W_per_m_K": 1.2, "conductivity_in_100_nm_grains_W_per_m_K": 0.97, "conductivity_by_axis_within_one_100_nm_grain_W_per_m_K": {"a": 1.1, "b": 0.97, "c": 0.81}, "frequency_below_which_heat_is_carried_in_100_nm_grains_cm-1": {"50%": 43, "90%": 90}, "percent_of_heat_by_the_lowest_three_branches_in_100_nm_grains": 51, "lattice_thermal_diffusivity_mm2_per_s": 0.85, "isochoric_heat_capacity_MJ_per_m3_K": 1.41, "heat_carriers": {"median_free_path_nm": 17, "median_speed_km_per_s": 2.0, "median_lifetime_ps": 7.4, "percent_of_heat_capacity_that_carries_half_the_heat": 0.87}, "frequency_below_which_heat_is_carried_cm-1": {"50%": 38, "90%": 83}, "percent_of_heat_by_frequency_cm-1": {"0 to 20": 14, "20 to 40": 39, "40 to 60": 26, "60 to 80": 10, "80 to 100": 5, "100 to 120": 2, "over 120": 4}, "percent_of_heat_by_branch": {"1": 14, "2": 27, "3": 17, "4": 8, "5": 11, "6": 2, "7 to 66": 21}, "modes_that_carry_the_most_heat": [{"branch": 3, "at": "q = (0, 1/9, 0)", "equivalent_wavevectors": 2, "frequency_cm-1": 22, "speed_km_per_s": 4.0, "lifetime_ps": 36, "percent_of_heat": 4.3}, {"branch": 2, "at": "q = (1/5, 1/9, 0)", "equivalent_wavevectors": 4, "frequency_cm-1": 21, "speed_km_per_s": 2.4, "lifetime_ps": 40, "percent_of_heat": 3.8}, {"branch": 2, "at": "q = (0, 0, 1/3)", "equivalent_wavevectors": 2, "frequency_cm-1": 17, "speed_km_per_s": 2.4, "lifetime_ps": 58, "percent_of_heat": 3.8}, {"branch": 3, "at": "q = (1/5, 0, 0)", "equivalent_wavevectors": 2, "frequency_cm-1": 24, "speed_km_per_s": 3.7, "lifetime_ps": 23, "percent_of_heat": 3.0}, {"branch": 2, "at": "q = (0, 1/9, 1/3)", "equivalent_wavevectors": 4, "frequency_cm-1": 21, "speed_km_per_s": 2.5, "lifetime_ps": 24, "percent_of_heat": 2.6}, {"branch": 3, "at": "q = (1/5, 1/9, 0)", "equivalent_wavevectors": 4, "frequency_cm-1": 31, "speed_km_per_s": 3.5, "lifetime_ps": 12, "percent_of_heat": 2.3}, {"branch": 2, "at": "q = (1/5, 0, 0)", "equivalent_wavevectors": 2, "frequency_cm-1": 15, "speed_km_per_s": 2.6, "lifetime_ps": 32, "percent_of_heat": 2.2}, {"branch": 5, "at": "q = (1/5, 0, 1/3)", "equivalent_wavevectors": 2, "frequency_cm-1": 41, "speed_km_per_s": 3.6, "lifetime_ps": 16, "percent_of_heat": 1.6}], "heat_capacity_weighted_anharmonic_linewidth_percent_of_frequency": 2.4, "cubic_forces_at_classical_thermal_displacements_percent_of_harmonic": 18, "four_phonon_percent_of_heat_carrying_phonons_scattering": 7, "tunnelling_percent_of_conductivity": 15}, "structure": {"cell": {"a": 10.536, "b": 6.936, "c": 16.098, "beta": 102.89}, "sites": [["Sr", "4e", 0, 0.0246, 0.25], ["Sr", "8f", 0.162, 0.4842, 0.5865], ["B", "8f", 0.1379, 0.3873, 0.8654], ["Se", "8f", 0.0717, 0.1884, 0.9328], ["Se", "8f", 0.1108, 0.3428, 0.3935], ["Se", "8f", 0.2229, 0.2946, 0.7773]], "relaxed_in": "r²SCAN+rVV10", "starting_structure": "a guess, made by putting other elements into another crystal's structure, and relaxing or resizing it with learned potentials"}, "ground_state": {"method": "r²SCAN+rVV10", "program": "dft", "energy_above_hull_meV_per_atom": 16, "magnetic_order": "none"}, "notes_on_the_results": {"notes": ["The direction of the lowest principal value lies 9° from c.", "The conductivity would be 7% higher without four-phonon scattering, and unchanged in the relaxation-time approximation.", "Our own correction for the longest sound waves, which phono3py's mesh samples poorly, gives 12% of the conductivity.", "The grains' walls are taken to scatter every phonon. The conductivity in grains includes 0.19 W/(m K) of tunnelling, which was calculated again with the walls' scattering added to the modes' widths. The values by axis within one grain include tunnelling.", "Tunnelling isn't calculated again for the mean values without four-phonon scattering and with one isotope of each element, but is held at 0.19 W/(m K).", "By the fitted force constants, the lowest optical mode at Γ is 33 cm⁻¹, moving the atoms mostly along b, with 65% of its kinetic energy on Se (26% on Se3 and 20% on Se2) and 32% on Sr (17% on Sr2 and 15% on Sr1); and the lowest mode of the waves that double the cell, at q = (0, 0, 1/2), is 20 cm⁻¹, moving the atoms mostly along b, with 63% of its kinetic energy on Se (23% on Se3 and 21% on Se1) and 34% on Sr (21% on Sr2 and 12% on Sr1). Under 40 cm⁻¹ the fit can be off by tens of cm⁻¹, and can hide a weak instability. A mode can be low because its atoms are heavy, so these shares needn't show which atom is held most loosely.", "A separate calculation of its harmonic spectrum, by frozen waves, found no imaginary mode at its own wavevectors."]}, "run_times": {"this_property": ["Drawing of randomly displaced supercells: 2 s on 4 vCPUs (AMD EPYC).", "r²SCAN+rVV10 single point, 74 runs: from 9 s (66 atoms, 3 k-points) to 74 s (110 atoms, 3 k-points) on 16 vCPUs, summing to 41 min.", "r²SCAN DFPT permittivity and Born charges with their ground state (22 atoms, 30 k-points, further k-points of its own for the field's response): 51 s on 16 vCPUs (Intel Xeon).", "phono3py and FourPhonon, phonon Boltzmann transport with three-phonon scattering and randomly sampled four-phonon processes, after a fit of force constants to given forces (22 atoms, 270 three-phonon q-points): 6.1 min on 16 vCPUs (AMD EPYC).", "Together these used 13 vCPU-hours."]}}